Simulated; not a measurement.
{"formula": "HgSnPo", "space_group": "P4/nmm", "property": "Bader charges", "method": {"name": "r²SCAN+rVV10, with Bader's analysis of the density", "program": "our DFT code", "known_error": "In our tests on over 100 crystals, our DFT code's and VASP's mean charges of an element differed by 0.01 e in the median, and by about 0.3 e at most, in perchlorates, where our DFT code's match a calculation with all the electrons."}, "notes": ["A Bader charge is not an oxidation state: in a salt it's usually smaller, and in an alloy it also counts how the atoms share the space.", "Our own script averages the atoms' charges, and gives any maximum of the density on a bond between two like atoms of a non-metal or metalloid to those atoms.", "Electrons between the atoms, as in an electride, count as an atom's unless the density has a maximum there.", "The values leave out spin–orbit coupling.", "The remaining notes are on the crystal's structure and ground state.", "Nearly all the compounds of Po from which the hull is built are copies of like elements' compounds, so a missing competing phase is likelier than usual."], "structure": {"origin_choice": 2, "cell": {"a": 4.586, "c": 8.896}, "sites": [["Hg", "2a", 0.75, 0.25, 0], ["Sn", "2c", 0.25, 0.25, 0.3232], ["Po", "2c", 0.25, 0.25, 0.6632]], "relaxed_in": "r²SCAN+rVV10", "starting_structure": "a guess, made by putting other elements into another crystal's structure, with its cell estimated from like compounds, by learned potentials and a fit to DFT's volumes"}, "values": {"mean_charges_e": {"Hg": -0.06, "Sn": 0.52, "Po": -0.46}, "mean_basin_volumes_Å3": {"Hg": 29.5, "Sn": 26.8, "Po": 37.3}}, "ground_state": {"method": "r²SCAN+rVV10", "program": "our DFT code", "energy_above_hull_meV_per_atom": 40, "magnetic_order": "none"}, "notes_on_the_results": {"notes": ["The remaining notes are on the crystal's structure and ground state.", "The crystal's relaxation began in space group C2/m with 6 atoms in the primitive cell, and ended within 0.03 Å of the higher symmetry of space group P4/nmm.", "Spin–orbit coupling takes the ground state's density of states at the Fermi level from 0.10 to 0.13 per eV per atom."]}, "run_times": {"this_property": ["Our DFT code, r²SCAN+rVV10 single point with Bader charges (6 atoms, 486 k-points): 18 s on 16 vCPUs (Intel Xeon)."]}}